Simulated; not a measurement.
{"series": "Adsorption of MgCp2 on hydroxylated HfO₂", "what_changes": "its form and face", "about": "These values are gathered from the members' own records, and the series may have further members that aren't given here. A pair of members is compared in the methods that have both. The methods disagree on it if two put it in opposite orders, each by more than any stated margin, and it's otherwise too close to tell if one is within that margin. Signs are counted likewise. A percentage is null where the mean size is within the margin. Agreement between methods doesn't show that they're right.", "quantities": [{"quantity": "adsorption energy, in eV", "methods_and_checks": ["Plane-wave PAW DFT, with one adsorbate in a periodic slab's cell. A learned potential proposed the poses, r²SCAN+rVV10 relaxed the best, and the other functionals took its lowest structure, which they relaxed again on metals and left as it was elsewhere, so another form may be lower in them. Each value is for the lowest structure found in which the adsorbate stays whole, counted from the clean slab and the free adsorbate, and is negative for binding. A member that reacted in every start, or in effect in its lowest structure, is missing. Reactions weren't searched for and no barrier was calculated, so a member with no remark on a lower product may be only metastable too. Members can also differ in their cell, as each one's coverage shows, and unlike surfaces in their slab's thickness and in how fully they're ended."], "members": [{"member": "hydroxylated monoclinic HfO₂(-111), with 2.3 terminal OH and 2.3 bridging OH per nm²", "note": "0.8 per nm²; Mg bonded to the surface's O at 1.94 Å, with 6 Mg–C bonds much stretched; its class is unchecked against measurements; its own record has a doubt", "r²SCAN+rVV10": -1.99, "rev-vdW-DF2": -1.68, "RPBE-D3": -1.81, "HSE06-D3": -2.17, "ωB97M-V": -2.04}, {"member": "hydroxylated monoclinic HfO₂(001), with 7.6 bridging OH per nm²", "note": "0.9 per nm²; Mg bonded to the surface's O at 2.06 Å, with 3 Mg–C bonds much stretched; its class is unchecked against measurements; its own record has a doubt", "r²SCAN+rVV10": -1.25, "rev-vdW-DF2": -0.97, "RPBE-D3": -1.03, "HSE06-D3": -1.42, "ωB97M-V": -1.31}, {"member": "amorphous HfO₂ with 6.7 OH per nm²", "note": "0.8 per nm²; Mg bonded to the surface's O at 2.03 Å, with 3 Mg–C bonds much stretched; its class is unchecked against measurements; its own record has a doubt", "r²SCAN+rVV10": -1.66, "rev-vdW-DF2": -1.4, "RPBE-D3": -1.54, "HSE06-D3": -1.85, "ωB97M-V": -1.66}], "agreement": {"margin": 0.05, "all methods": {"on_each_member's_sign": {"agree": 3, "disagree": 0}, "on_each_pair's_order": {"agree": 3, "disagree": 0}}, "rev-vdW-DF2 against r²SCAN+rVV10": {"on_each_member's_sign": {"agree": 3, "disagree": 0}, "on_each_pair's_order": {"agree": 3, "disagree": 0}, "mean_difference": 0.283, "mean_absolute_difference_as_percent_of_the_mean_size": 17.3, "mean_absolute_difference_in_changes_between_members_as_percent_of_their_mean_size": 6.8}, "RPBE-D3 against r²SCAN+rVV10": {"on_each_member's_sign": {"agree": 3, "disagree": 0}, "on_each_pair's_order": {"agree": 3, "disagree": 0}, "mean_difference": 0.173, "mean_absolute_difference_as_percent_of_the_mean_size": 10.6, "mean_absolute_difference_in_changes_between_members_as_percent_of_their_mean_size": 13.5}, "HSE06-D3 against r²SCAN+rVV10": {"on_each_member's_sign": {"agree": 3, "disagree": 0}, "on_each_pair's_order": {"agree": 3, "disagree": 0}, "mean_difference": -0.18, "mean_absolute_difference_as_percent_of_the_mean_size": 11.0, "mean_absolute_difference_in_changes_between_members_as_percent_of_their_mean_size": 2.7}, "ωB97M-V against r²SCAN+rVV10": {"on_each_member's_sign": {"agree": 3, "disagree": 0}, "on_each_pair's_order": {"agree": 3, "disagree": 0}, "mean_difference": -0.0367, "mean_absolute_difference_as_percent_of_the_mean_size": 2.2, "mean_absolute_difference_in_changes_between_members_as_percent_of_their_mean_size": 8.1}}}]}